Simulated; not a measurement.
{"property": "ideal shear strength", "host": "TiSi2", "host_structure": "C54", "load": "shear on (0 0 1) along [1 0 0]", "series": ["Ideal strengths of C54 TiSi2", "The ideal strength of C54 crystals in shear on (0 0 1) along [1 0 0]"], "definition": "The crystal's (0 0 1) planes, whose normal is z, are sheared evenly towards [1 0 0], which is x, with its atoms and the other five stresses relaxed. The ideal strength is the first peak of the true stress against the engineering strain, along a path that keeps the cell's periodicity and the symmetry that the load leaves. It is an upper bound for a crystal with no defects, and real ones usually fail far below it.", "method": "r²SCAN, PBEsol and RPBE each relaxed the crystal and followed its own path, in VASP 6.6.1 (a patched build), in a cell of 6 atoms with 1,000 k-points and Methfessel–Paxton smearing of 0.2 eV. All values are from plane waves to 600 eV and the PAW datasets Ti_sv_GW and Si. Stresses were corrected for the basis's Pulay stress. An optimiser of ours relaxed whatever the load's symmetry leaves free, until what was left should change the stress by about 1% or 0.02 GPa, though a point, even the peak, can be some 6% high where the crystal is about to give way. The highest point was then nudged, within that symmetry, and relaxed again more tightly. A fall of under 2% or 0.12 GPa isn't counted as a peak. The peak is the highest calculated point, so its strain can be off by half a step, and its stress can be about 2% low. The runs had no spin, and at the highest stress a start from parallel moments found no lower state. r²SCAN's path was tested near its highest stress, and further back if it was unstable there. The test took the phonons by finite displacements (Phonopy), at the 6 wavevectors of a supercell of 36 atoms with 108 k-points, and long waves in every direction from the elastic constants under that stress. It misses instabilities at other wavevectors, and any that has healed by that strain. Wavevectors are in the conventional cell's reciprocal vectors. There is no spin–orbit coupling, zero-point motion or temperature.", "known_errors": "On the cases calculated so far, the main method missed its check against published measurements, most of them taken from abstracts or at second hand: a crystal's lowest limit in shear differed from the stress at an indenter's first pop-in by 38% (1.9 GPa) at the median of 22 crystals, and was the higher in 12, and the order was right in 83% of the pairs whose measurements differ by over 30%. In a sample of cases, a finer k-mesh with less smearing moved most peaks by under 1%, but several metals' by up to 7%. Where a curve pauses, the mesh can also decide whether that pause counts as the first peak, and so change the value severalfold. Single points in a second code, our DFT code, on the same structures gave most peak stresses within 2%, and all over 1 GPa within 6%. A metal's first slope is less certain than its peak. ", "peak_stress_GPa": {"r2SCAN": 16.3, "PBEsol": 15.4, "RPBE": 14.0}, "agreement": "The methods span 2.3 GPa, or 15% of their mean size.", "strain_at_the_peak_percent": {"r2SCAN": 24.5, "PBEsol": 24.5, "RPBE": 24.5}, "how_the_path_ends": {"r2SCAN, PBEsol and RPBE": "The stress passes through a smooth peak."}, "earlier_instability": "In r²SCAN no tested phonon or long wave is clearly unstable at a strain of 21.0%, where the stress is 96% of its highest.", "peak_stress_over_modulus_under_this_load_r2SCAN": 0.207, "unstrained_crystal": {"space_group": "Fddd (70)", "conventional_cell_to_which_the_indices_refer": {"r2SCAN": {"a_ang": 8.234, "b_ang": 4.782, "c_ang": 8.514}, "PBEsol": {"a_ang": 8.185, "b_ang": 4.764, "c_ang": 8.499}, "RPBE": {"a_ang": 8.318, "b_ang": 4.834, "c_ang": 8.601}}, "modulus_under_this_load_from_the_elastic_constants_r2SCAN_GPa": 79, "the_same_from_a_parabola_through_the_path's_first_three_points_r2SCAN_GPa": 78, "structure_r2SCAN": {"cell_ang": [[4.117, 0.0, -4.257], [0.0, 2.391, -4.257], [4.117, 2.391, 0.0]], "atoms_ang": ["Ti 0.000 0.000 0.000", "Ti 6.176 3.586 -6.386", "Si 2.778 2.391 -4.257", "Si 5.456 2.391 -4.257", "Si 3.397 1.195 -2.129", "Si 0.720 1.195 -2.129"]}}, "path_r2SCAN": {"columns": ["strain_percent", "stress_GPa", "energy_meV_per_atom", "volume_change_percent", "strain_along_z_percent", "the_Si–Si_bond_that_stretches_most_ang"], "rows": ["0.0 | 0.0 | 0.0 | 0.0 | 0.0 | 2.519", "1.4 | 1.11 | 0.7 | 0.0 | 0.0 | 2.525", "3.5 | 2.81 | 4.3 | 0.0 | 0.0 | 2.534", "7.0 | 5.74 | 17.3 | 0.0 | 0.0 | 2.552", "10.5 | 8.71 | 39.4 | 0.0 | 0.1 | 2.573", "14.0 | 11.4 | 70.3 | 0.0 | 0.4 | 2.606", "17.5 | 13.7 | 108.8 | 0.0 | 0.9 | 2.652", "21.0 | 15.6 | 154.1 | 0.1 | 1.7 | 2.714", "24.5 | 16.3 | 203.4 | 0.4 | 2.7 | 2.792", "26.2 | 15.9 | 227.8 | 0.6 | 3.2 | 2.835", "28.0 | 15.1 | 250.5 | 0.8 | 3.7 | 2.878"]}, "tests_of_stability_r2SCAN": {"columns": ["strain_percent", "lowest_phonon", "stiffness_of_the_softest_long_wave_GPa"], "rows": ["21.0 | 3.87 THz at q = (1, 0, 0) | 37.2"]}, "path_PBEsol_strain_percent_and_stress_GPa": "0.0 0.0; 1.4 1.05; 3.5 2.66; 7.0 5.44; 10.5 8.25; 14.0 10.8; 17.5 13.0; 21.0 14.8; 24.5 15.4; 26.2 15.1; 28.0 14.6", "path_RPBE_strain_percent_and_stress_GPa": "0.0 0.0; 1.4 0.98; 3.5 2.48; 7.0 5.07; 10.5 7.68; 14.0 10.0; 17.5 12.0; 21.0 13.6; 24.5 14.0; 26.2 13.7; 28.0 13.0", "at_the_highest_stress_r2SCAN": {"space_group": "C2/c (15)", "stresses_xx_yy_zz_yz_xz_xy_GPa_tension_positive": [0.02, -0.03, 0.01, 0.0, 16.3, 0.0], "bonds_in_the_cell_with_their_lengths_unstrained_and_here_ang": ["2 Si–Si: 2.52 to 2.79", "4 Ti–Si: 2.55 to 2.68", "4 Ti–Si: 2.55 to 2.60", "4 Ti–Si: 2.74 to 2.73", "2 Si–Si: 2.68 to 2.66", "4 Si–Si: 2.79 to 2.76", "4 Ti–Si: 2.78 to 2.74", "4 Ti–Si: 2.74 to 2.70", "2 Si–Si: 2.52 to 2.44"], "new_neighbours_ang": ["4 Si–Si: 2.86", "2 Ti–Ti: 2.87"], "structure": {"cell_ang": [[3.023, 0.0, -4.374], [-1.043, 2.365, -4.374], [4.066, 2.365, 0.0]], "atoms_ang": ["Ti 0.000 -0.045 0.000", "Ti 4.534 3.593 -6.561", "Si 1.696 2.303 -4.440", "Si 4.349 2.303 -4.309", "Si 2.838 1.245 -2.121", "Si 0.185 1.245 -2.253"]}}, "run_times": ["r²SCAN relaxation of the crystal, in VASP (6 atoms): 535 s on 32 vCPUs (AMD EPYC).", "r²SCAN relaxations along the path, in VASP, 2 runs (6 atoms): 704 to 1,335 s each on 32 vCPUs (AMD EPYC, Intel Xeon).", "r²SCAN single point at the peak, and a trial of moments, in VASP (6 atoms): 285 s on 32 vCPUs (AMD EPYC).", "r²SCAN phonons and stiffness of the unstrained crystal, in VASP (36 atoms): 5,038 s on 32 vCPUs (AMD EPYC).", "r²SCAN phonons and stiffness of the strained crystal, in VASP (36 atoms): 12,923 s on 32 vCPUs (AMD EPYC).", "PBEsol relaxation of the crystal, in VASP (6 atoms): 117 s on 32 vCPUs (AMD EPYC).", "PBEsol relaxations along the path, in VASP (6 atoms): 812 s on 32 vCPUs (AMD EPYC).", "RPBE relaxation of the crystal, in VASP (6 atoms): 116 s on 32 vCPUs (Intel Xeon).", "RPBE relaxations along the path, in VASP (6 atoms): 718 s on 32 vCPUs (AMD EPYC)."]}